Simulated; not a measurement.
{"reaction": "Si(CH3)3(NHSi(CH3)3) + SiF(OSiH3)3 → SiF(CH3)3 + Si(CH3)3(NHSi(OSiH3)3)", "site": "SiF(OSiH3)3 stands for a fluoride. The surface is silica.", "what": "Exchange. It breaks Si–N and Si–F, and makes Si–F and Si–N.", "about": "In area-selective deposition, unwanted growth often starts at a few sites or flaws of the surface that should stay bare. This is one first reaction at such a site, of a precursor, a fragment of one, an inhibitor, a co-reactant or a by-product. The second reactant is a small molecule that stands for one site of a surface, and its other groups only cap the bonds that would go on into the solid. It's free in the gas, so it lacks the solid's stiffness, crowding and neighbouring sites, and a cap that bends round and binds can set a value or a trend. Each molecule is taken as a monomer, though some dimerise, as many of Al's do. The entropies and rates are those of two free molecules, so they don't give a chance of sticking to a surface. The reaction was listed by rule, so the same pair may react faster in another way, and its molecules may never have been made. A complex may be held by a cap, and needn't be the lowest. Formulas show which atoms were joined at the start, and no multiple bonds.", "method": {"program": "PySCF 2.15.1, in Gaussian basis sets with density fitting. Elements beyond Kr have scalar-relativistic core potentials, and lighter ones no relativity.", "search": "The learned potential OrbMol-v2 searched each molecule's shapes, conformers and spins. It sought the path from random guesses with the bonds half made, and by drawing the free molecules together, and followed each saddle down on both sides. Isomers of one complex are taken to interconvert freely.", "structures": "The lowest few forms of each molecule and the lowest path's saddles were relaxed in ωB97X-D3(BJ), in def2-TZVP with def2-SVP on C and H. So were that path's intermediates, and the reactants' complex and the deepest one where the potential binds them by over 34 kJ/mol, in one whole spin. That functional also gave the harmonic vibrations (by finite differences), the dipoles, the Mayer bond orders and the Hirshfeld charges, whose free atoms are spherical, spin-restricted Hartree–Fock ones.", "energies": "Single points on those structures in def2-TZVPD, with no counterpoise correction. ωB97M-V is the main method, and each molecule has the spin that is lowest in it. Open shells are unrestricted, and so is a singlet saddle, pair's complex or molecule with a partly filled d shell, where ωB97X-D3(BJ) finds that lower. Those states were tested for stability only in that functional, from which the others start. The d⁰ molecules of Cr, Ru and Os were tested too, unless a doubt says otherwise, but are taken as open shells only where all four functionals prefer that by 8 kJ/mol or more, since exact exchange favours it. Other singlet molecules are restricted and untested. r²SCAN has no exact exchange, and usually puts barriers too low. Spin–orbit coupling is left out, but for the levels of free O, OH and halogen atoms, which are from separate first-order PBE0 runs in our DFT code.", "thermal_terms": "Ideal gases at 1 bar, of rigid rotors with unscaled harmonic vibrations, each in one conformer. The entropy of modes under about 100 cm⁻¹ is damped by Grimme's formula. All the methods share these terms.", "rates": "Transition-state theory from the free reactants over each saddle, with Eckart's tunnelling. That is in series with their meeting, as hard spheres 5 Å across, and with the products' parting, by detailed balance with such a meeting (or for a single product, with its falling apart at kT/h). They're forward rates, in the limit of high pressure, with any complex in a steady state. An error of 10 kJ/mol changes one eightfold at 300 °C. The shared entropies' error can be tenfold too, and isn't in the spread."}, "known_errors": ["Against measurements on small molecules, ωB97M-V missed three of our five marks. Its reaction enthalpies are off by 7 kJ/mol on average (8%) in 27 cases with no transition metal, which passed, and by 20 (24%) in 14 with one, which missed. Its 16 rates of abstraction are off threefold on average, which passed. Its 12 other rates are off twentyfold, and their changes between like cases by 106%, which missed. The worst are its only two of transition metals: Ti(NMe2)4 with NH3 is ten million times too slow, for no known reason, and Fe(CO)4 with H2, which changes spin, 20,000 times too fast. Its 20 activation energies are off by 7 kJ/mol (42%), which missed. In that order CCSD(T), which lacks that Ti case, is off by 6%, 16%, elevenfold, eightfold and 21%. Four more cases have no calculated rate. Nearly all the rates are of silanes and germanes, and none is of Mo, W, Ru, Rh or Ir, nor of an exchange between centres, a silylation, an addition to an oxo or a transfer of O.", "In 47 random cases with a rate, most of them small, a separate search from other random starts gave one over ten times higher in 1 (2%), by 300,000 times, and over ten times lower in 2.", "DFT refines only the potential's lowest saddle for a stage, unless that fails. ", "No site's model was checked against a measurement on a surface. So a small difference between two sites may be chance."], "molecules": {"Si(CH3)3(NHSi(CH3)3)": {"spin": "singlet", "reacting_bonds": ["Si–N 1.73 Å, order 1.08"], "charges_e": ["Si +0.42"], "dipole_D": 0.46, "symmetry_number": 2}, "SiF(OSiH3)3": {"spin": "singlet", "reacting_bonds": ["Si–F 1.58 Å, order 1.22"], "charges_e": ["Si +0.63"], "dipole_D": 2.32, "symmetry_number": 3}, "SiF(CH3)3": {"spin": "singlet", "reacting_bonds": ["Si–F 1.62 Å, order 1.07"], "charges_e": ["Si +0.45"], "dipole_D": 1.9, "symmetry_number": 3}, "Si(CH3)3(NHSi(OSiH3)3)": {"spin": "singlet", "reacting_bonds": ["Si–N 1.69 Å, order 1.25"], "charges_e": ["Si +0.58"], "dipole_D": 1.21, "symmetry_number": 1}}, "reaction_enthalpy_at_298_K_kJ_mol": {"ωB97M-V": -21.8, "PW6B95-D3(BJ)": -21.3, "PBE0-D3(BJ)": -22.2, "r²SCAN-D4": -21.9, "range": "0.9 kJ/mol, 4% of their mean size", "signs": "agree"}, "of_which_zero_point_kJ_mol": -0.2, "reaction_entropy_at_298_K_J_mol_K": -8.2, "ωB97M-V_reaction_free_energy_at_1_bar_kJ_mol": {"100 °C": -18.5, "200 °C": -17.5, "300 °C": -16.4, "400 °C": -15.3}, "paths": [{"whole_spin": "singlet", "tries": 224, "path": "The lowest found. A lower one may exist.", "stages": [{"saddle_between": "the reactants' complex and the products' complex, by descents on the potential, whose saddle is like this one", "imaginary_mode_cm-1": "112i", "enthalpy_over_the_free_reactants_at_298_K_kJ_mol": {"ωB97M-V": 83.2, "PW6B95-D3(BJ)": 77.3, "PBE0-D3(BJ)": 89.6, "r²SCAN-D4": 92.0, "range": "14.7 kJ/mol, 17% of their mean size", "signs": "agree"}, "of_which_zero_point_kJ_mol": 14.7, "entropy_at_298_K_J_mol_K": -257.6, "parting": ["Si–N 1.96 Å, order 0.67", "Si–F 2.26 Å, order 0.23"], "forming": ["Si–F 1.87 Å, order 0.58", "Si–N 1.79 Å, order 0.91"], "charge_on_the_first_reactants_atoms_e": 0.17, "structure_Å": "C 0.00 0.00 0.00; H -0.85 -0.39 0.58; H 0.09 -0.61 -0.91; H 0.92 -0.14 0.60; Si -0.18 1.81 -0.37; C -0.48 2.78 1.19; H -0.86 2.11 1.98; H 0.47 3.21 1.54; H -1.20 3.59 1.05; C 1.36 2.38 -1.26; H 1.37 3.46 -1.47; H 2.21 2.16 -0.60; H 1.51 1.84 -2.20; N -1.59 2.00 -1.54; H -1.29 1.50 -2.37; Si -2.05 3.84 -2.03; C -3.60 4.35 -2.97; H -3.98 3.52 -3.58; H -4.41 4.69 -2.31; H -3.34 5.16 -3.67; C -1.17 5.23 -1.12; H -1.02 6.05 -1.84; H -0.18 4.94 -0.76; H -1.76 5.61 -0.27; C -0.93 3.67 -3.59; H -0.92 4.62 -4.14; H 0.12 3.41 -3.38; H -1.32 2.91 -4.29; F -3.11 3.44 -0.54; Si -3.09 1.23 -0.94; O -4.43 1.56 -1.78; Si -5.97 2.13 -1.75; H -6.82 1.16 -1.01; H -6.07 3.45 -1.09; H -6.43 2.23 -3.15; O -3.24 1.13 0.67; Si -4.09 2.01 1.79; H -5.37 2.48 1.21; H -3.31 3.15 2.31; H -4.38 1.07 2.90; O -2.74 -0.32 -1.40; Si -3.40 -1.74 -0.92; H -4.86 -1.58 -0.65; H -3.21 -2.74 -2.01; H -2.74 -2.24 0.32"}]}], "rates": {"°C": [100, 200, 300, 400], "log10_rate_constant_cm3_per_molecule_and_s": {"ωB97M-V": [-31.5, -28.8, -26.9, -25.6], "PW6B95-D3(BJ)": [-30.6, -28.1, -26.4, -25.2], "PBE0-D3(BJ)": [-32.4, -29.5, -27.5, -26.1], "r²SCAN-D4": [-32.7, -29.7, -27.7, -26.3], "range": [2.1, 1.6, 1.3, 1.1]}, "ωB97M-V_log10_chance_per_collision": [-21.8, -19.2, -17.4, -16.1], "ωB97M-V_limited_at_300_°C_by": "a saddle", "ωB97M-V_tunnelling_factor_at_the_highest_saddle": [1.0, 1.0, 1.0, 1.0]}, "doubts": ["Some of these results are doubtful; see the notes after them."], "notes_on_the_results": {"doubts": ["On the potential the singlet saddle's descent towards the reactants stops in a strained form, about 32 kJ/mol over them. The way between the two wasn't sought, so the barrier may be higher."]}, "run_times": ["search over shapes, conformers and spins, with the learned potential OrbMol-v2, 2 runs (28 to 31 atoms): 100 to 125 s each on 16 vCPUs (AMD EPYC, Intel Xeon).", "ωB97X-D3(BJ) relaxations and vibrations, and single points in four functionals, in PySCF, 2 runs (14 to 28 atoms): 220 to 2,268 s each on 8 vCPUs (AMD EPYC, Intel Xeon).", "search over shapes, conformers and spins, with the learned potential OrbMol-v2, 2 runs (14 to 17 atoms): 20 to 45 s each on 4 vCPUs (AMD EPYC, Intel Xeon).", "ωB97X-D3(BJ) relaxations and vibrations, and single points in four functionals, in PySCF (17 atoms): 857 s on 16 vCPUs (AMD EPYC).", "ωB97X-D3(BJ) relaxations and vibrations, and single points in four functionals, in PySCF (31 atoms): 2,613 s on 32 vCPUs (AMD EPYC).", "search for a reaction's path, with the learned potential OrbMol-v2 (45 atoms): 3,714 s on 16 vCPUs (AMD EPYC).", "ωB97X-D3(BJ) saddle search and vibrations, and single points in four functionals, in PySCF (45 atoms): 14,118 s on 32 vCPUs (Intel Xeon).", "search for a reaction's path, with the learned potential OrbMol-v2 (45 atoms): 1,991 s on 32 vCPUs (AMD EPYC)."]}